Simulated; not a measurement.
{"formula": "RaRuTeO6", "space_group": "P312", "property": "Bader charges", "method": {"name": "r²SCAN, with Bader's analysis of the density", "program": "our DFT code", "known_error": "In our tests on over 100 crystals, our DFT code's and VASP's mean charges of an element differed by 0.01 e in the median, and by about 0.3 e at most, in perchlorates, where our DFT code's match a calculation with all the electrons."}, "notes": ["A Bader charge is not an oxidation state: in a salt it's usually smaller, and in an alloy it also counts how the atoms share the space.", "Our own script averages the atoms' charges, and gives any maximum of the density on a bond between two like atoms of a non-metal or metalloid to those atoms.", "The values leave out spin–orbit coupling.", "The remaining notes are on the crystal's structure and ground state.", "Nearly all the compounds of Ra from which the hull is built are copies of like elements' compounds, so a missing competing phase is likelier than usual.", "The magnetic orders were compared without spin–orbit coupling, which is strong on Ru, and can change which is lowest.", "r²SCAN can choose the wrong magnetic order, or give one to a crystal that really has none."], "caution": "The crystal's structure or ground state is in some doubt; see the notes after the results.", "values": {"mean_charges_e": {"Ra": 1.75, "Ru": 1.89, "Te": 3.3, "O": -1.16}, "mean_basin_volumes_Å3": {"Ra": 30.2, "Ru": 11.1, "Te": 9.1, "O": 15.4}}, "structure": {"cell": {"a": 5.289, "c": 5.94}, "sites": [["Ra", "1a", 0, 0, 0], ["Ru", "1d", "1/3", "2/3", 0.5], ["Te", "1f", "2/3", "1/3", 0.5], ["O", "6l", 0.3936, 0.0064, 0.6866]], "relaxed_in": "r²SCAN", "starting_structure": "a guess, made by putting other elements into another crystal's structure, with its cell estimated from like compounds, by learned potentials and a fit to DFT's volumes"}, "ground_state": {"method": "r²SCAN", "program": "our DFT code", "energy_above_hull_meV_per_atom": 0, "magnetic_order": "antiferromagnetic"}, "notes_on_the_results": {"notes": ["The remaining notes are on the crystal's structure and ground state.", "Without a U, the gap in r²SCAN of a compound with moments on an open d shell can be several times too narrow."]}, "run_times": {"this_property": ["Our DFT code, r²SCAN single point with Bader charges (18 atoms, 196 k-points, spin-polarised): 28 s on 16 vCPUs (Intel Xeon)."]}}